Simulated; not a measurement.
{"material": "R32 Ni₃Se₂(10-11) on F-43m ZnS(110)", "family": "metals on semiconductors and insulators", "design": {"substrate": "ZnS", "film": "Ni3Se2", "fit": 1}, "method": "One abrupt interface between two stoichiometric slabs in vacuum, at 0 K, with the film strained to the substrate. Indices are on the axes of each space group's standard setting. Each crystal was relaxed beforehand in r²SCAN+rVV10 in VASP. The learned potential PET-MAD ranked its faces and endings, and with D3 chose the arrangement, and but for magnetic metals and some other magnets set the film's thinning and inner displacements and each slab's far face, which DFT holds as they are. r²SCAN+rVV10 in our DFT code (PAW, 480 eV, dipole correction) relaxed up to 6 Å on each side of the interface, and the same atoms of each slab alone, for up to three pairs of endings. The values are those of the pair with the highest work of separation less the cost of its two cuts, which is the potential's less what the bare slabs gain in DFT. Band edges are those of the unstrained bulk crystals in HSE06, plus any spin–orbit shift from r²SCAN in VASP, lined up by the atoms' potentials in each slab's middle, and followed to the interface along any field there.", "check_against_measurements": {"summary": "The barriers were compared with published measurements on 249 pairs, whatever face was measured and with a pair's two barriers related by its measured gap, and were 0.45 eV off for electrons and 0.53 for holes (root mean square), with the largest misses on wide gaps. Their differences between two substrates under one metal beat predicting none, though for electrons only narrowly without the gaps of over 5 eV, but those between two metals on one substrate didn't: they were 0.44 eV off against 0.38, though 70% of those measured at 0.2 eV or more had the right sign. The works were compared with those of 62 pairs, mostly from liquid drops on ceramics or glass and then raised by 28% (the median by which the solid metals' calculated surface energies exceed their liquids' measured surface tensions), and were 0.76 J/m² too high on average, most of all on nitrides, SiC and diamond, and their differences were worse than predicting none (1.04 against 0.54 J/m²). The dipole is unchecked. Where two metals' barriers were calculated to differ by 0.65 eV or more, the measured difference was typically a third of that, so a ranking of metals is the calculation's, and may not hold in real contacts. The 25 electron barriers that were calculated at 0.6 eV or less, with 1.5 eV or more for holes, were 0.5 eV too low on average. About a fifth of the library was added after this comparison: most of its magnets, ordered alloys and semimetals, every crystal of over 24 atoms, and those with Pr, Nd or a noble gas. Eleven electron barriers with those metals, seven of them Cr's, were then 0.77 eV off, or 0.43 without Cr on BN, which was 2.2 eV too low. Three more were stopped unfinished.", "properties": {"electron barrier": {"bar": "missed, with an error in a change of substrate of 0.63 eV, against a bar of 0.40 and 1.31 for predicting no change", "least_change_taken_as_resolved": "0.65 eV"}, "hole barrier": {"bar": "missed, with an error in a change of substrate of 0.80 eV, against a bar of 0.40 and 1.71 for predicting no change", "least_change_taken_as_resolved": "0.8 eV"}}, "failed": {"a barrier's change between two metals on one substrate": "an error of 0.44 eV, against a bar of 0.40 and 0.38 for predicting no change", "work of separation": "an error in a change of 1.04 J/m², against a bar of 0.45 and 0.54 for predicting no change"}}, "known_limit": "Against measurements of liquid metals on crystals with a gap, this method's works of separation did worse than predicting no change. They are those of ideal, clean faces, and can be many times the measured ones, above all on diamond, SiC and nitrides. Our DFT code often warns that a k-mesh, which is shifted off Γ, lacks the crystal's symmetry. For 107 bulk crystals with that warning, the HSE06 gaps were within 0.1 eV of VASP's. Its effect on the slabs is untested.", "warnings": ["Nothing tests how far the two crystals would react in time, or whether this interface could be grown. Other faces, endings or oxygen contents can give very different values."], "substrate": {"formula": "ZnS", "space_group": "F-43m", "lattice_lengths_A": [5.37, 5.37, 5.37], "face": "(110)", "cells_in_the_ending": 1, "outer_planes_before_relaxing": "ZnS, ZnS at 1.9 Å", "on_the_relaxed_bare_face": "each element's outermost atom lies at a depth of 0.0 Å for S and 0.6 Å for Zn", "hse06_gap_eV": 3.4, "r2scan_rvv10_gap_without_spin_orbit_coupling_eV": 2.7, "spin_orbit_coupling_included": true, "bare_ionisation_energy_eV": 6.79, "bare_electron_affinity_eV": 3.39}, "film": {"formula": "Ni3Se2", "space_group": "R32", "lattice_lengths_A": [5.96, 5.96, 7.173], "face": "(10-11)", "cells_in_the_ending": 1, "outer_planes_before_relaxing": "NiSe, Ni at 1.1 Å, NiSe at 2.1 Å", "on_the_relaxed_bare_face": "each element's outermost atom lies at a depth of 0.0 Å for Se and 0.3 Å for Ni", "note": "The lattice lengths are the unstrained crystal's, and the bare levels the strained film's.", "bare_work_function_eV": 4.63}, "fit": "6 cells of Ni₃Se₂(10-11) on 5 of ZnS(110), with [2-31-1] along [1-11], in 102.0 Å² and 190 atoms; the film is strained by +0.9% and −4.0% in the plane and +1.7% along its normal", "values": {"electron_barrier_eV": 1.4, "hole_barrier_eV": 2.0, "work_of_separation_J_per_m2": 0.36, "shortest_distance_across_A": 2.27, "interface_dipole_eV": -0.16}, "standard_errors": {}, "definitions": {"electron_barrier_eV": "The substrate's conduction edge less the Fermi level.", "hole_barrier_eV": "The Fermi level less the substrate's valence edge.", "work_of_separation_J_per_m2": "The energy to part the interface into two relaxed slabs, with the film still strained.", "shortest_distance_across_A": "The shortest distance between an atom of the substrate and one of the film.", "interface_dipole_eV": "How far joining raises the film's levels against the substrate's, from where a common vacuum level puts them."}, "search": ["the learned potential PET-MAD, with D3's dispersion, relaxed 32 placings, and has a work of separation of 0.52 J/m² for this one", "ZnS ends, before relaxing and in one cell of its face, in ZnS, ZnS at 1.9 Å", "Ni₃Se₂ ends, before relaxing and in one cell of its face, in NiSe, Ni at 1.1 Å, NiSe at 2.1 Å", "Ni₃Se₂ is chiral, and the search may have laid it in either hand"], "other_endings": [], "bonding": "shortest distance across 2.27 Å (Ni–S, the film's atom first); contacts within 1.17 times their covalent radii and 0.7 Å of both atoms' shortest: Ni–S 3.9 per nm² at 2.27–2.43 Å, Ni–Zn 2.0 per nm² at 2.58–2.64 Å, Se–Zn 2.9 per nm² at 2.65–2.74 Å", "structure": {"cell_A": [[-7.595, 5.37, 0.0], [-3.798, -10.741, 0.0], [0.0, 0.0, 44.8]], "symbols": "Zn S Zn S Zn S Zn S Zn S Zn S Zn S Zn S Zn S Zn S Zn S Zn S Zn S Zn S Zn S Zn S Zn S Zn S Zn S Zn S Zn S Zn S Zn S Zn S Zn S Zn S Zn S Zn S Zn S Zn S Zn S Zn S Zn S Zn S Zn S Zn S Zn S Zn S Zn S Zn S Zn S Zn S Zn S Zn S Zn S Zn S Zn S Zn S Zn S Zn S Se Ni Ni Ni Se Se Ni Ni Ni Se Se Ni Ni Ni Se Se Ni Ni Ni Se Se Ni Ni Ni Se Se Ni Ni Ni Se Se Ni Ni Ni Se Se Ni Ni Ni Se Se Ni Ni Ni Se Se Ni Ni Ni Se Se Ni Ni Ni Se Se Ni Ni Ni Se Se Ni Ni Ni Se Se Ni Ni Ni Se Se Ni Ni Ni Se Se Ni Ni Ni Se Se Ni Ni Ni Se Se Ni Ni Ni Se", "substrate_atoms": 100, "positions_from_the_learned_potential_A": [[-5.7, -2.3, 7.8], [-3.8, -1.25, 7.24], [-7.59, -5.37, 9.18], [-5.7, -4.03, 9.28], [-5.7, -2.67, 11.18], [-7.59, -1.32, 11.14], [-3.8, -0.0, 13.06], [-5.7, -4.03, 13.06], [-5.7, -2.69, 14.95], [-3.8, -1.34, 14.95], [-7.6, -5.37, 16.85], [-5.7, -4.03, 16.85], [-5.7, -2.69, 18.75], [-7.6, -1.34, 18.75], [-7.59, -5.36, 20.64], [-5.7, -4.01, 20.67], [-5.71, -2.87, 22.72], [-7.58, -1.42, 22.6], [-7.83, -5.33, 24.6], [-5.7, -4.3, 24.57], [-5.7, 3.07, 7.8], [-7.6, -6.62, 7.24], [-7.59, -0.0, 9.18], [-5.7, 1.34, 9.28], [-5.7, 2.7, 11.18], [-7.59, 4.05, 11.14], [-7.6, -5.37, 13.06], [-5.7, 1.34, 13.06], [-5.7, 2.69, 14.95], [-7.6, -6.71, 14.95], [-7.6, 0.0, 16.85], [-5.7, 1.34, 16.85], [-5.7, 2.69, 18.75], [-7.6, 4.03, 18.75], [-7.58, -0.06, 20.66], [-5.69, 1.29, 20.58], [-5.63, 2.75, 22.35], [-7.55, 4.03, 22.42], [-7.52, 0.33, 24.02], [-5.61, 1.48, 24.22], [-1.9, -2.3, 7.8], [-7.6, 4.12, 7.24], [-3.8, -5.37, 9.18], [-1.9, -4.03, 9.28], [-1.9, -2.67, 11.18], [-3.8, -1.32, 11.14], [-0.0, -0.0, 13.06], [-1.9, -4.03, 13.06], [-1.9, -2.69, 14.95], [-7.6, 4.03, 14.95], [-3.8, -5.37, 16.85], [-1.9, -4.03, 16.85], [-1.9, -2.69, 18.75], [-3.8, -1.34, 18.75], [-3.82, -5.36, 20.64], [-1.88, -4.06, 20.66], [-1.84, -2.66, 22.52], [-3.84, -1.5, 22.48], [-3.55, -5.13, 24.32], [-1.71, -3.73, 24.56], [-5.7, -7.67, 7.8], [-3.8, -6.62, 7.24], [-3.8, -0.0, 9.18], [-5.7, -9.4, 9.28], [-5.7, -8.05, 11.18], [-7.59, -6.69, 11.14], [-3.8, -5.37, 13.06], [-1.9, 1.34, 13.06], [-5.7, -8.06, 14.95], [-3.8, -6.71, 14.95], [-3.8, 0.0, 16.85], [-1.9, 1.34, 16.85], [-5.7, -8.06, 18.75], [-7.6, -6.71, 18.75], [-3.78, -0.02, 20.63], [-5.72, -9.33, 20.73], [-5.74, -7.94, 22.66], [-7.62, -6.6, 22.62], [-3.89, 0.11, 24.01], [-1.97, 1.18, 24.4], [-9.5, -2.3, 7.8], [-7.6, -1.25, 7.24], [-7.59, 5.37, 9.18], [-9.49, -4.03, 9.28], [-9.49, -2.67, 11.18], [-3.8, -6.69, 11.14], [-7.6, -0.0, 13.06], [-9.49, -4.03, 13.06], [-9.49, -2.69, 14.95], [-7.6, -1.34, 14.95], [0.0, 0.0, 16.85], [-9.49, -4.03, 16.85], [-9.49, -2.69, 18.75], [-3.8, -6.71, 18.75], [-3.82, -10.67, 20.58], [-9.49, -4.0, 20.65], [-9.55, -2.65, 22.53], [-3.79, -6.64, 22.6], [-3.82, -10.72, 24.2], [-9.76, -3.84, 24.48], [-7.38, -1.46, 37.56], [-7.77, -5.12, 37.23], [-6.41, -3.25, 36.37], [-10.33, -2.84, 35.26], [-8.34, -4.07, 35.24], [-7.47, -1.54, 33.2], [-7.92, -5.06, 33.15], [-6.46, -3.28, 32.09], [-10.32, -2.83, 31.01], [-8.37, -4.09, 31.04], [-7.5, -1.54, 29.02], [-7.86, -5.07, 29.03], [-6.4, -3.24, 27.93], [-6.43, -1.02, 26.98], [-8.26, -4.14, 26.99], [-1.68, -3.25, 37.56], [-9.66, -1.54, 37.23], [-8.31, 0.33, 36.37], [-4.63, -4.63, 35.26], [-2.64, -5.86, 35.24], [-1.77, -3.33, 33.2], [-9.82, -1.48, 33.15], [-8.35, 0.3, 32.09], [-4.57, -4.6, 31.02], [-2.65, -5.91, 30.98], [-1.79, -3.33, 28.92], [-9.86, -1.55, 28.84], [-8.42, 0.23, 27.85], [-8.51, 2.41, 26.68], [-2.72, -5.99, 26.68], [-5.48, -5.04, 37.56], [-5.87, -8.7, 37.23], [-4.51, -6.83, 36.37], [-8.43, -6.42, 35.26], [-6.44, -7.65, 35.24], [-5.57, -5.12, 33.2], [-6.02, -8.64, 33.15], [-4.56, -6.86, 32.09], [-8.39, -6.42, 31.06], [-6.45, -7.68, 30.99], [-5.48, -5.11, 28.93], [-6.03, -8.61, 28.84], [-4.57, -6.88, 27.72], [-4.66, -4.52, 26.66], [-6.52, -7.59, 26.73], [-9.27, -6.84, 37.56], [-5.87, 0.25, 37.23], [-4.51, 2.12, 36.37], [-8.43, 2.53, 35.26], [-6.44, 1.3, 35.24], [-5.57, 3.83, 33.2], [-6.02, 0.31, 33.15], [-4.56, 2.09, 32.09], [-8.41, 2.54, 31.01], [-6.47, 1.29, 31.03], [-5.56, 3.8, 28.99], [-6.02, 0.34, 28.99], [-4.55, 2.06, 27.81], [-8.35, -6.38, 26.91], [-6.53, 1.22, 26.9], [-3.58, -8.63, 37.56], [-7.77, 3.83, 37.23], [-10.21, -5.04, 36.37], [-2.73, 0.74, 35.26], [-0.74, -0.49, 35.24], [-3.67, -8.7, 33.2], [-7.92, 3.89, 33.15], [-10.25, -5.07, 32.09], [-2.69, 0.76, 31.01], [-0.76, -0.53, 30.98], [-3.69, -8.72, 28.91], [-7.92, 3.85, 28.84], [-10.23, -5.11, 27.87], [-10.16, -2.94, 26.63], [-0.64, -0.66, 26.65], [-3.58, 0.33, 37.56], [-3.97, -3.33, 37.23], [-2.61, -1.46, 36.37], [-6.53, -1.05, 35.26], [-4.54, -2.28, 35.24], [-3.67, 0.25, 33.2], [-4.12, -3.27, 33.15], [-2.66, -1.49, 32.09], [-6.5, -1.04, 31.06], [-4.55, -2.29, 30.99], [-3.61, 0.26, 28.9], [-4.1, -3.2, 28.84], [-2.63, -1.43, 27.72], [-2.43, 0.9, 26.59], [-4.55, -2.21, 26.71]], "relaxed_positions_A": [[-5.7, -2.3, 7.8], [-3.8, -1.25, 7.24], [-7.59, -5.37, 9.18], [-5.7, -4.03, 9.28], [-5.7, -2.67, 11.18], [-7.59, -1.32, 11.14], [-3.8, 0.0, 13.06], [-5.7, -4.03, 13.06], [-5.7, -2.69, 14.95], [-3.8, -1.34, 14.95], [-7.6, -5.37, 16.85], [-5.7, -4.03, 16.85], [-5.7, -2.69, 18.75], [-7.6, -1.34, 18.75], [-7.59, -5.35, 20.64], [-5.7, -4.01, 20.67], [-5.72, -2.86, 22.74], [-7.58, -1.42, 22.6], [-7.86, -5.33, 24.6], [-5.73, -4.3, 24.58], [-5.7, 3.07, 7.8], [-7.6, -6.62, 7.24], [-7.59, -0.0, 9.18], [-5.7, 1.34, 9.28], [-5.7, 2.7, 11.18], [-7.59, 4.05, 11.14], [-7.6, -5.37, 13.06], [-5.7, 1.34, 13.06], [-5.7, 2.69, 14.95], [-7.6, -6.71, 14.95], [-7.6, 0.0, 16.85], [-5.7, 1.34, 16.85], [-5.7, 2.69, 18.75], [-7.6, 4.03, 18.75], [-7.59, -0.06, 20.67], [-5.69, 1.28, 20.56], [-5.62, 2.74, 22.33], [-7.56, 4.01, 22.39], [-7.51, 0.3, 24.08], [-5.6, 1.49, 24.2], [-1.9, -2.3, 7.8], [-7.6, 4.12, 7.24], [-3.8, -5.37, 9.18], [-1.9, -4.03, 9.28], [-1.9, -2.67, 11.18], [-3.8, -1.32, 11.14], [0.0, 0.0, 13.06], [-1.9, -4.03, 13.06], [-1.9, -2.69, 14.95], [-7.6, 4.03, 14.95], [-3.8, -5.37, 16.85], [-1.9, -4.03, 16.85], [-1.9, -2.69, 18.75], [-3.8, -1.34, 18.75], [-3.82, -5.36, 20.65], [-1.88, -4.06, 20.65], [-1.84, -2.68, 22.53], [-3.83, -1.5, 22.48], [-3.57, -5.12, 24.35], [-1.7, -3.75, 24.57], [-5.7, -7.67, 7.8], [-3.8, -6.62, 7.24], [-3.8, -0.0, 9.18], [-5.7, -9.4, 9.28], [-5.7, -8.05, 11.18], [-7.59, -6.69, 11.14], [-3.8, -5.37, 13.06], [-1.9, 1.34, 13.06], [-5.7, -8.06, 14.95], [-3.8, -6.71, 14.95], [-3.8, 0.0, 16.85], [-1.9, 1.34, 16.85], [-5.7, -8.06, 18.75], [-7.6, -6.71, 18.75], [-3.77, -0.02, 20.65], [-5.73, -9.33, 20.72], [-5.74, -7.93, 22.68], [-7.63, -6.59, 22.6], [-3.88, 0.13, 24.01], [-1.96, 1.2, 24.39], [-9.5, -2.3, 7.8], [-7.6, -1.25, 7.24], [-7.59, 5.37, 9.18], [-9.49, -4.03, 9.28], [-9.49, -2.67, 11.18], [-3.8, -6.69, 11.14], [-7.6, 0.0, 13.06], [-9.49, -4.03, 13.06], [-9.49, -2.69, 14.95], [-7.6, -1.34, 14.95], [0.0, 0.0, 16.85], [-9.49, -4.03, 16.85], [-9.49, -2.69, 18.75], [-3.8, -6.71, 18.75], [-3.83, -10.66, 20.59], [-9.5, -4.0, 20.64], [-9.56, -2.66, 22.54], [-3.79, -6.63, 22.6], [-3.83, -10.72, 24.17], [-9.77, -3.86, 24.47], [-7.35, -1.44, 37.58], [-7.74, -5.09, 37.25], [-6.38, -3.22, 36.38], [-10.3, -2.82, 35.27], [-8.31, -4.04, 35.26], [-7.44, -1.52, 33.21], [-7.9, -5.03, 33.16], [-6.43, -3.26, 32.1], [-10.3, -2.81, 31.03], [-8.35, -4.07, 31.06], [-7.51, -1.53, 29.06], [-7.84, -5.09, 29.05], [-6.4, -3.25, 27.96], [-6.45, -1.04, 27.0], [-8.28, -4.14, 27.03], [-1.65, -3.23, 37.58], [-9.64, -1.51, 37.25], [-8.28, 0.36, 36.38], [-4.6, -4.61, 35.27], [-2.61, -5.83, 35.26], [-1.74, -3.31, 33.21], [-9.8, -1.45, 33.16], [-8.33, 0.32, 32.1], [-4.55, -4.58, 31.04], [-2.63, -5.88, 31.0], [-1.79, -3.32, 28.94], [-9.87, -1.54, 28.88], [-8.44, 0.21, 27.87], [-8.54, 2.4, 26.73], [-2.71, -6.02, 26.69], [-5.45, -5.02, 37.58], [-5.84, -8.67, 37.25], [-4.48, -6.8, 36.38], [-8.4, -6.4, 35.27], [-6.41, -7.62, 35.26], [-5.54, -5.1, 33.21], [-6.0, -8.61, 33.16], [-4.53, -6.84, 32.1], [-8.37, -6.4, 31.08], [-6.43, -7.66, 31.0], [-5.46, -5.11, 28.95], [-6.03, -8.61, 28.84], [-4.57, -6.88, 27.73], [-4.65, -4.52, 26.68], [-6.53, -7.59, 26.74], [-9.25, -6.81, 37.58], [-5.84, 0.28, 37.25], [-4.48, 2.15, 36.38], [-8.4, 2.55, 35.27], [-6.41, 1.33, 35.26], [-5.54, 3.86, 33.21], [-6.0, 0.34, 33.16], [-4.53, 2.11, 32.1], [-8.39, 2.56, 31.02], [-6.44, 1.3, 31.05], [-5.56, 3.8, 29.02], [-5.99, 0.32, 29.01], [-4.55, 2.07, 27.83], [-8.36, -6.38, 26.91], [-6.54, 1.21, 26.93], [-3.55, -8.6, 37.58], [-7.74, 3.86, 37.25], [-10.18, -5.01, 36.38], [-2.71, 0.76, 35.27], [-0.72, -0.46, 35.26], [-3.64, -8.68, 33.21], [-7.9, 3.92, 33.16], [-10.23, -5.05, 32.1], [-2.67, 0.78, 31.03], [-0.74, -0.5, 31.0], [-3.69, -8.72, 28.92], [-7.93, 3.85, 28.88], [-10.25, -5.13, 27.89], [-10.2, -2.96, 26.69], [-0.64, -0.69, 26.66], [-3.55, 0.35, 37.58], [-3.94, -3.3, 37.25], [-2.59, -1.43, 36.38], [-6.5, -1.03, 35.27], [-4.51, -2.25, 35.26], [-3.64, 0.27, 33.21], [-4.1, -3.24, 33.16], [-2.63, -1.47, 32.1], [-6.47, -1.01, 31.08], [-4.53, -2.28, 31.01], [-3.59, 0.28, 28.92], [-4.1, -3.2, 28.84], [-2.63, -1.42, 27.73], [-2.41, 0.9, 26.6], [-4.54, -2.21, 26.72]], "largest_force_eV_per_A": 0.011}, "run_times": ["structure search with the learned potential PET-MAD and D3 (190 atoms): 164 s on 16 vCPUs (Intel Xeon).", "r²SCAN+rVV10 potentials and edges of a bulk crystal in our DFT code (2 atoms): 4 s on 16 vCPUs (AMD EPYC).", "HSE06 band edges of a bulk crystal in our DFT code (2 atoms): 9 s on 16 vCPUs (Intel Xeon).", "r²SCAN+rVV10 relaxation of a slab in our DFT code, 3 runs (90 to 190 atoms): 34 to 1,079 s each on 16 vCPUs (AMD EPYC, Intel Xeon).", "r²SCAN+rVV10 single point of a slab in our DFT code (190 atoms): 696 s on 60 vCPUs (Intel Xeon).", "r²SCAN+rVV10 single point of a slab in our DFT code, 2 runs (90 to 100 atoms): 118 to 227 s each on 16 vCPUs (AMD EPYC, Intel Xeon)."]}